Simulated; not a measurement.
{"series": "Single impacts of Ar at 25 eV on a monolayer of WS₂, along the normal", "what_changes": "the aim", "about": "These values are gathered from the members' own records, and the series may have further members that aren't given here. A pair of members is compared in the methods that have both. The methods disagree on it if two put it in opposite orders, each by more than any stated margin, and it's otherwise too close to tell if one is within that margin. Signs are counted likewise. A percentage is null where the mean size is within the margin. Agreement between methods doesn't show that they're right.", "quantities": [{"quantity": "the share of its energy that the projectile takes away, in %", "methods_and_checks": ["Each value is from one trajectory of a neutral atom into a slab at rest, by Born–Oppenheimer dynamics in VASP in the functional that is named. It hasn't been checked against measurements. The periodic cells are small, which can change what leaves and the damage. Such cells were tested against much larger ones with Ar, on a learned potential. Where either cell lost an atom off its top, both lost as many in about 70%. The counts of broken bonds differed by 28% of their mean. Bonds are judged by distance."], "members": [{"member": "a point 0.1 Å from the highest W atom", "note": "In r²SCAN: The Ar is reflected, and keeps 6.78 eV (27.1% of its energy). Nothing else leaves within 703 fs. An atom was still fast at the end, so the slab wasn't relaxed. Its own record lists a doubt.", "r²SCAN": 27.1}, {"member": "a point 0.1 Å from the highest atom, which is S", "note": "In r²SCAN: The Ar is reflected, and keeps 0.67 eV (2.7% of its energy). Knocked out through the back: S₂. Once relaxed, atoms of the slab that have moved by over 1 Å: none. The furthest move is 0.16 Å. Bonds between its remaining atoms that are broken: none. New ones: 3 W–W (2.83 to 2.84 Å). Its own record lists a doubt.", "r²SCAN": 2.7}, {"member": "a point 0.1 Å from the middle of the widest gap between the top atoms", "note": "In r²SCAN: The Ar is reflected, and keeps 11.64 eV (46.5% of its energy). Nothing else leaves within 343 fs. No bond is left broken or new.", "r²SCAN": 46.5}, {"member": "point 1 of an evenly scattered sequence", "note": "In r²SCAN: The Ar is reflected, and keeps 5.00 eV (20.0% of its energy). Nothing else leaves within 639 fs. No bond is left broken or new.", "r²SCAN": 20.0}, {"member": "point 2 of an evenly scattered sequence", "note": "In r²SCAN: The Ar is reflected, and keeps 5.21 eV (20.8% of its energy). Nothing else leaves within 702 fs. No bond is left broken or new. Its own record lists a doubt.", "r²SCAN": 20.8}]}, {"quantity": "the projectile's greatest depth beneath the host's highest atom, in Å", "methods_and_checks": ["Each value is from one trajectory of a neutral atom into a slab at rest, by Born–Oppenheimer dynamics in VASP in the functional that is named. It hasn't been checked against measurements."], "members": [{"member": "a point 0.1 Å from the highest W atom", "note": "Its own record lists a doubt.", "r²SCAN": -0.22}, {"member": "a point 0.1 Å from the highest atom, which is S", "note": "Its own record lists a doubt.", "r²SCAN": -0.98}, {"member": "a point 0.1 Å from the middle of the widest gap between the top atoms", "r²SCAN": 0.42}, {"member": "point 1 of an evenly scattered sequence", "r²SCAN": -0.79}, {"member": "point 2 of an evenly scattered sequence", "note": "Its own record lists a doubt.", "r²SCAN": -0.21}]}, {"quantity": "the greatest kinetic energy of any of the slab's atoms, in eV", "methods_and_checks": ["Each value is from one trajectory of a neutral atom into a slab at rest, by Born–Oppenheimer dynamics in VASP in the functional that is named. It hasn't been checked against measurements."], "members": [{"member": "a point 0.1 Å from the highest W atom", "note": "Its own record lists a doubt.", "r²SCAN": 4.03}, {"member": "a point 0.1 Å from the highest atom, which is S", "note": "Its own record lists a doubt.", "r²SCAN": 11.06}, {"member": "a point 0.1 Å from the middle of the widest gap between the top atoms", "r²SCAN": 2.26}, {"member": "point 1 of an evenly scattered sequence", "r²SCAN": 8.82}, {"member": "point 2 of an evenly scattered sequence", "note": "Its own record lists a doubt.", "r²SCAN": 4.49}]}, {"quantity": "the potential energy at the step with the greatest force on the projectile, in eV", "methods_and_checks": ["Single points in VASP on structures from one r²SCAN trajectory for each member, counted from the slab at rest and the projectile far away. All the methods share those structures, and what an impact leaves is partly chance, so their agreement doesn't make a jump between members a trend. No such energy has been checked against a measurement."], "members": [{"member": "a point 0.1 Å from the highest W atom", "note": "Its own record lists a doubt.", "r²SCAN": 18.36, "r²SCAN+rVV10": 18.16, "PBEsol": 16.94, "RPBE": 18.96}, {"member": "a point 0.1 Å from the highest atom, which is S", "note": "Its own record lists a doubt.", "r²SCAN": 12.69, "r²SCAN+rVV10": 12.52, "PBEsol": 11.97, "RPBE": 13.1, "HSE06": 12.87}, {"member": "a point 0.1 Å from the middle of the widest gap between the top atoms", "r²SCAN": 11.3, "r²SCAN+rVV10": 11.1, "PBEsol": 10.21, "RPBE": 11.69}, {"member": "point 1 of an evenly scattered sequence", "r²SCAN": 11.97, "r²SCAN+rVV10": 11.8, "PBEsol": 11.25, "RPBE": 12.39}, {"member": "point 2 of an evenly scattered sequence", "note": "Its own record lists a doubt.", "r²SCAN": 10.82, "r²SCAN+rVV10": 10.64, "PBEsol": 9.97, "RPBE": 11.24}], "agreement": {"margin": 0.2, "all methods": {"on_each_member's_sign": {"agree": 5, "disagree": 0}, "on_each_pair's_order": {"agree": 10, "disagree": 0}}, "r²SCAN+rVV10 against r²SCAN": {"on_each_member's_sign": {"agree": 5, "disagree": 0}, "on_each_pair's_order": {"agree": 10, "disagree": 0}, "mean_difference": -0.184, "mean_absolute_difference_as_percent_of_the_mean_size": 1.4, "mean_absolute_difference_in_changes_between_members_as_percent_of_their_mean_size": 0.5}, "PBEsol against r²SCAN": {"on_each_member's_sign": {"agree": 5, "disagree": 0}, "on_each_pair's_order": {"agree": 10, "disagree": 0}, "mean_difference": -0.96, "mean_absolute_difference_as_percent_of_the_mean_size": 7.4, "mean_absolute_difference_in_changes_between_members_as_percent_of_their_mean_size": 10.7}, "RPBE against r²SCAN": {"on_each_member's_sign": {"agree": 5, "disagree": 0}, "on_each_pair's_order": {"agree": 10, "disagree": 0}, "mean_difference": 0.448, "mean_absolute_difference_as_percent_of_the_mean_size": 3.4, "mean_absolute_difference_in_changes_between_members_as_percent_of_their_mean_size": 2.6}}}]}